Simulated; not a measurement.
{"material": "Pnma SrH₂(100) on Immm K₂PtS₂(011)", "family": "junctions of semiconductors and insulators", "design": {"substrate": "K2PtS2", "film": "SrH2", "fit": 1}, "method": "One abrupt interface between two stoichiometric slabs in vacuum, at 0 K, with the film strained to the substrate. Indices are on the axes of each space group's standard setting. Each crystal was relaxed beforehand in r²SCAN+rVV10 in VASP. The learned potential PET-MAD ranked its faces and endings, and with D3 chose the arrangement, and but for magnetic metals and some other magnets set the film's thinning and inner displacements and each slab's far face, which DFT holds as they are. r²SCAN+rVV10 in our DFT code (PAW, 480 eV, dipole correction) relaxed up to 6 Å on each side of the interface, and the same atoms of each slab alone, for up to three pairs of endings. The values are those of the pair with the highest work of separation less the cost of its two cuts, which is the potential's less what the bare slabs gain in DFT. Band edges are those of the unstrained bulk crystals in HSE06, plus any spin–orbit shift from r²SCAN in VASP, lined up by the atoms' potentials in each slab's middle, and followed to the interface along any field there.", "check_against_measurements": {"summary": "The valence offsets were compared with published measurements on 103 pairs, whatever face was measured, and the conduction offsets on 40, many of them derived from measured gaps. They were 0.91 and 0.93 eV off (root mean square). Half of the valence offsets were within 0.38 eV, but 19 missed by over 1 eV, and the worst by 3.9 eV. Sorted afterwards, those with a face that is said to be made neutral by a partly filled plane, or with a warning of a field, did no better than predicting no change, and those with a gap of over 6 eV were about 1.2 eV off. The work and the dipole are unchecked. About a fifth of the library was added after this comparison: most of its magnets, ordered alloys and semimetals, every crystal of over 24 atoms, and those with Pr, Nd or a noble gas.", "properties": {"valence offset": {"bar": "missed, with a mean error in a change of 0.92 eV, against a bar of 0.35 and 1.76 for predicting no change", "least_change_taken_as_resolved": "0.95 eV"}, "conduction offset": {"bar": "missed, with a mean error in a change of 0.70 eV, against a bar of 0.35 and 1.42 for predicting no change", "least_change_taken_as_resolved": "0.95 eV"}}}, "known_limit": "Our DFT code often warns that a k-mesh, which is shifted off Γ, lacks the crystal's symmetry. For 107 bulk crystals with that warning, the HSE06 gaps were within 0.1 eV of VASP's. Its effect on the slabs is untested.", "warnings": ["Nothing tests how far the two crystals would react in time, or whether this interface could be grown. Other faces, endings or oxygen contents can give very different values."], "substrate": {"formula": "K2PtS2", "space_group": "Immm", "lattice_lengths_A": [3.61, 7.057, 9.307], "face": "(011)", "cells_in_the_ending": 1, "outer_planes_before_relaxing": "K, S at 0.5 Å, Pt at 1.7 Å, S at 3.0 Å", "on_the_relaxed_bare_face": "each element's outermost atom lies at a depth of 0.0 Å for K, 0.3 Å for S and 1.6 Å for Pt", "hse06_gap_eV": 2.4, "r2scan_rvv10_gap_without_spin_orbit_coupling_eV": 1.49, "spin_orbit_coupling_included": true, "bare_ionisation_energy_eV": 3.67, "bare_electron_affinity_eV": 1.27}, "film": {"formula": "SrH2", "space_group": "Pnma", "lattice_lengths_A": [6.319, 3.831, 7.287], "face": "(100)", "cells_in_the_ending": 1, "outer_planes_before_relaxing": "H, H at 0.8 Å, Sr₂ at 1.4 Å, H at 2.1 Å", "on_the_relaxed_bare_face": "each element's outermost atom lies at a depth of 0.0 Å for H and 0.9 Å for Sr", "note": "The lattice lengths are the unstrained crystal's, and the bare levels the strained film's.", "hse06_gap_eV": 4.21, "r2scan_rvv10_gap_without_spin_orbit_coupling_eV": 3.66, "spin_orbit_coupling_included": true, "bare_ionisation_energy_eV": 5.82, "bare_electron_affinity_eV": 1.61}, "fit": "3 cells of SrH₂(100) on 4 of K₂PtS₂(011), with [001] along [100], in 84.3 Å² and 188 atoms; the film is strained by +1.6% and −0.9% in the plane and +0.0% along its normal", "values": {"valence_offset_eV": -1.02, "conduction_offset_eV": 0.78, "work_of_separation_J_per_m2": 0.39, "shortest_distance_across_A": 2.65, "interface_dipole_eV": 1.12, "alignment": "straddling (type I), with the lower conduction edge in K₂PtS₂ and the higher valence edge in K₂PtS₂"}, "standard_errors": {}, "definitions": {"valence_offset_eV": "The film's valence edge less the substrate's.", "conduction_offset_eV": "The film's conduction edge less the substrate's.", "work_of_separation_J_per_m2": "The energy to part the interface into two relaxed slabs, with the film still strained.", "shortest_distance_across_A": "The shortest distance between an atom of the substrate and one of the film.", "interface_dipole_eV": "How far joining raises the film's levels against the substrate's, from where a common vacuum level puts them."}, "search": ["the learned potential PET-MAD, with D3's dispersion, relaxed 32 placings, and has a work of separation of 0.43 J/m² for this one", "K₂PtS₂ ends, before relaxing and in one cell of its face, in K, S at 0.5 Å, Pt at 1.7 Å, S at 3.0 Å", "SrH₂ ends, before relaxing and in one cell of its face, in H, H at 0.8 Å, Sr₂ at 1.4 Å, H at 2.1 Å"], "other_endings": [], "bonding": "shortest distance across 2.65 Å (H–K, the film's atom first); contacts within 1.17 times their covalent radii and 0.7 Å of both atoms' shortest: H–K 3.6 per nm² at 2.65–2.71 Å, Sr–S 4.7 per nm² at 3.24–3.48 Å, Sr–K 1.2 per nm² at 3.42 Å", "structure": {"cell_A": [[-7.22, 0.0, 0.0], [0.0, -11.68, 0.0], [0.0, 0.0, 53.76]], "symbols": "K S Pt S K K S Pt S K K S Pt S K K S Pt S K K S Pt S K K S Pt S K K S Pt S K K S Pt S K K S Pt S K K S Pt S K K S Pt S K K S Pt S K K S Pt S K K S Pt S K K S Pt S K K S Pt S K H H Sr Sr H H H H Sr Sr H H H H Sr Sr H H H H Sr Sr H H H H Sr Sr H H H H Sr Sr H H H H Sr Sr H H H H Sr Sr H H H H Sr Sr H H H H Sr Sr H H H H Sr Sr H H H H Sr Sr H H H H Sr Sr H H H H Sr Sr H H H H Sr Sr H H H H Sr Sr H H H H Sr Sr H H H H Sr Sr H H", "substrate_atoms": 80, "positions_from_the_learned_potential_A": [[-5.42, -4.55, 6.88], [-3.61, -1.98, 7.25], [-5.42, -1.1, 8.49], [-3.61, -0.17, 9.72], [-3.61, -3.36, 10.25], [-5.42, -0.41, 12.37], [-5.42, -3.62, 12.88], [-3.61, -2.69, 14.1], [-5.42, -1.76, 15.32], [-5.42, -4.97, 15.83], [-3.61, -1.98, 17.99], [-3.61, -5.19, 18.5], [-5.42, -4.26, 19.72], [-3.61, -3.34, 20.95], [-5.42, -0.7, 21.45], [-5.43, -3.6, 23.54], [-3.63, -0.87, 24.02], [-3.61, -5.9, 25.37], [-5.42, -4.92, 26.55], [-3.56, -2.44, 26.62], [-1.81, -4.55, 6.88], [-0.0, -1.98, 7.25], [-1.81, -1.1, 8.49], [-0.0, -0.17, 9.72], [-0.0, -3.36, 10.25], [-1.81, -0.41, 12.37], [-1.81, -3.62, 12.88], [-0.0, -2.69, 14.1], [-1.81, -1.76, 15.32], [-1.81, -4.97, 15.83], [-0.0, -1.98, 17.99], [0.0, -5.19, 18.5], [-1.81, -4.26, 19.72], [0.0, -3.34, 20.95], [-1.81, -0.7, 21.45], [-1.8, -3.63, 23.54], [-0.0, -0.93, 24.06], [-7.22, -5.93, 25.4], [-1.8, -4.99, 26.62], [-7.22, -2.42, 26.8], [-3.61, -10.39, 6.88], [-1.81, -7.82, 7.25], [-3.62, -6.94, 8.49], [-1.81, -6.01, 9.72], [-1.81, -9.2, 10.25], [-3.61, -6.25, 12.37], [-3.61, -9.46, 12.88], [-1.81, -8.53, 14.1], [-3.61, -7.6, 15.32], [-3.61, -10.81, 15.83], [-1.81, -7.82, 17.99], [-1.81, -11.03, 18.5], [-3.61, -10.1, 19.72], [-1.81, -9.18, 20.95], [-3.61, -6.54, 21.45], [-3.61, -9.43, 23.56], [-1.8, -6.83, 24.15], [-1.82, -0.05, 25.32], [-3.61, -10.93, 26.61], [-1.89, -8.34, 26.96], [-0.0, -10.39, 6.88], [-5.42, -7.82, 7.25], [-0.01, -6.94, 8.49], [-5.42, -6.01, 9.72], [-5.42, -9.2, 10.25], [-0.0, -6.25, 12.37], [-0.0, -9.46, 12.88], [-5.42, -8.53, 14.1], [0.0, -7.6, 15.32], [0.0, -10.81, 15.83], [-5.42, -7.82, 17.99], [-5.42, -11.03, 18.5], [0.0, -10.1, 19.72], [-5.42, -9.18, 20.95], [0.0, -6.54, 21.45], [-7.22, -9.45, 23.59], [-5.42, -6.79, 24.12], [-5.43, -0.05, 25.34], [-0.03, -10.92, 26.68], [-5.4, -8.37, 26.88], [-0.6, -8.4, 46.88], [-3.5, -8.4, 46.58], [-1.97, -10.35, 46.01], [-5.72, -8.4, 45.64], [-6.93, -10.35, 45.07], [-4.13, -10.35, 44.41], [-1.53, -8.4, 44.04], [-5.94, -8.4, 43.24], [-0.05, -10.35, 42.68], [-3.62, -8.4, 42.59], [-2.35, -10.35, 41.95], [-5.18, -10.34, 41.2], [-0.54, -8.42, 40.89], [-3.38, -8.41, 40.13], [-2.07, -10.35, 39.54], [-5.68, -8.4, 39.4], [-6.99, -10.35, 38.81], [-4.16, -10.36, 38.05], [-1.57, -8.39, 37.73], [-5.96, -8.41, 36.97], [-0.05, -10.36, 36.38], [-3.66, -8.41, 36.24], [-2.35, -10.35, 35.65], [-5.18, -10.34, 34.89], [-0.54, -8.42, 34.57], [-3.4, -8.41, 33.81], [-2.07, -10.37, 33.22], [-5.75, -8.4, 33.15], [-7.0, -10.39, 32.52], [-4.17, -10.41, 31.83], [-1.58, -8.39, 31.6], [-6.14, -8.41, 30.81], [-0.01, -10.39, 30.05], [-3.75, -8.45, 30.26], [-2.24, -10.09, 29.35], [-5.08, -10.07, 29.09], [-0.6, -4.51, 46.88], [-3.5, -4.51, 46.58], [-1.97, -6.46, 46.01], [-5.72, -4.51, 45.64], [-6.93, -6.46, 45.07], [-4.13, -6.46, 44.41], [-1.53, -4.51, 44.04], [-5.94, -4.51, 43.24], [-0.05, -6.46, 42.68], [-3.62, -4.51, 42.59], [-2.35, -6.46, 41.95], [-5.18, -6.44, 41.2], [-0.54, -4.52, 40.89], [-3.38, -4.51, 40.13], [-2.07, -6.46, 39.54], [-5.68, -4.51, 39.4], [-6.99, -6.46, 38.81], [-4.16, -6.47, 38.05], [-1.57, -4.5, 37.73], [-5.96, -4.51, 36.97], [-0.05, -6.46, 36.38], [-3.66, -4.52, 36.24], [-2.35, -6.46, 35.65], [-5.18, -6.44, 34.89], [-0.54, -4.52, 34.57], [-3.36, -4.51, 33.82], [-2.09, -6.45, 33.21], [-5.61, -4.51, 33.01], [-7.01, -6.41, 32.49], [-4.22, -6.49, 31.85], [-1.56, -4.51, 31.11], [-5.91, -4.54, 30.51], [-0.01, -6.45, 30.07], [-3.73, -4.8, 29.22], [-2.24, -6.84, 29.28], [-5.07, -6.86, 29.05], [-0.6, -0.62, 46.88], [-3.5, -0.61, 46.58], [-1.97, -2.56, 46.01], [-5.72, -0.61, 45.64], [-6.93, -2.56, 45.07], [-4.13, -2.56, 44.41], [-1.53, -0.62, 44.04], [-5.94, -0.62, 43.24], [-0.05, -2.56, 42.68], [-3.62, -0.62, 42.59], [-2.35, -2.56, 41.95], [-5.18, -2.55, 41.2], [-0.54, -0.63, 40.89], [-3.38, -0.62, 40.13], [-2.07, -2.56, 39.54], [-5.68, -0.61, 39.4], [-6.99, -2.56, 38.81], [-4.16, -2.58, 38.05], [-1.57, -0.61, 37.73], [-5.96, -0.62, 36.97], [-0.05, -2.57, 36.38], [-3.66, -0.62, 36.24], [-2.35, -2.57, 35.65], [-5.18, -2.55, 34.89], [-0.54, -0.63, 34.57], [-3.36, -0.62, 33.85], [-2.13, -2.56, 33.17], [-5.64, -0.62, 33.07], [-7.02, -2.58, 32.52], [-4.28, -2.48, 31.82], [-1.58, -0.64, 31.27], [-5.97, -0.59, 30.63], [-7.17, -2.55, 30.17], [-3.72, -0.42, 29.59], [-2.09, -2.38, 28.91], [-5.11, -2.45, 28.78]], "relaxed_positions_A": [[-5.42, -4.55, 6.88], [-3.61, -1.98, 7.25], [-5.42, -1.1, 8.49], [-3.61, -0.17, 9.72], [-3.61, -3.36, 10.25], [-5.42, -0.41, 12.37], [-5.42, -3.62, 12.88], [-3.61, -2.69, 14.1], [-5.42, -1.76, 15.32], [-5.42, -4.97, 15.83], [-3.61, -1.98, 17.99], [-3.61, -5.19, 18.5], [-5.42, -4.26, 19.72], [-3.61, -3.34, 20.95], [-5.42, -0.7, 21.45], [-5.42, -3.59, 23.57], [-3.62, -0.86, 24.04], [-3.6, -5.89, 25.34], [-5.39, -4.93, 26.54], [-3.57, -2.44, 26.67], [-1.81, -4.55, 6.88], [-0.0, -1.98, 7.25], [-1.81, -1.1, 8.49], [-0.0, -0.17, 9.72], [-0.0, -3.36, 10.25], [-1.81, -0.41, 12.37], [-1.81, -3.62, 12.88], [0.0, -2.69, 14.1], [-1.81, -1.76, 15.32], [-1.81, -4.97, 15.83], [0.0, -1.98, 17.99], [0.0, -5.19, 18.5], [-1.81, -4.26, 19.72], [0.0, -3.34, 20.95], [-1.81, -0.7, 21.45], [-1.8, -3.61, 23.58], [0.01, -0.91, 24.06], [-7.21, -5.9, 25.37], [-1.8, -4.99, 26.6], [-7.21, -2.41, 26.82], [-3.61, -10.39, 6.88], [-1.81, -7.82, 7.25], [-3.62, -6.94, 8.49], [-1.81, -6.01, 9.72], [-1.81, -9.2, 10.25], [-3.61, -6.25, 12.37], [-3.61, -9.46, 12.88], [-1.81, -8.53, 14.1], [-3.61, -7.6, 15.32], [-3.61, -10.81, 15.83], [-1.81, -7.82, 17.99], [-1.81, -11.03, 18.5], [-3.61, -10.1, 19.72], [-1.81, -9.18, 20.95], [-3.61, -6.54, 21.45], [-3.61, -9.43, 23.6], [-1.79, -6.82, 24.13], [-1.81, -0.03, 25.34], [-3.6, -10.93, 26.64], [-1.89, -8.3, 26.99], [-0.0, -10.39, 6.88], [-5.42, -7.82, 7.25], [-0.01, -6.94, 8.49], [-5.42, -6.01, 9.72], [-5.42, -9.2, 10.25], [0.0, -6.25, 12.37], [0.0, -9.46, 12.88], [-5.42, -8.53, 14.1], [0.0, -7.6, 15.32], [0.0, -10.81, 15.83], [-5.42, -7.82, 17.99], [-5.42, -11.03, 18.5], [0.0, -10.1, 19.72], [-5.42, -9.18, 20.95], [0.0, -6.54, 21.45], [-7.22, -9.45, 23.62], [-5.41, -6.79, 24.11], [-5.42, -0.03, 25.35], [-0.02, -10.91, 26.69], [-5.38, -8.32, 26.93], [-0.62, -8.39, 46.93], [-3.52, -8.39, 46.64], [-1.99, -10.34, 46.07], [-5.74, -8.39, 45.69], [-6.95, -10.34, 45.12], [-4.15, -10.34, 44.46], [-1.55, -8.39, 44.09], [-5.96, -8.39, 43.29], [-0.07, -10.34, 42.73], [-3.64, -8.39, 42.64], [-2.37, -10.34, 42.0], [-5.2, -10.33, 41.26], [-0.56, -8.41, 40.94], [-3.4, -8.4, 40.18], [-2.09, -10.34, 39.59], [-5.7, -8.39, 39.45], [-7.01, -10.34, 38.86], [-4.18, -10.36, 38.1], [-1.59, -8.38, 37.78], [-5.98, -8.4, 37.02], [-0.07, -10.35, 36.43], [-3.68, -8.4, 36.29], [-2.37, -10.34, 35.7], [-5.2, -10.33, 34.94], [-0.56, -8.41, 34.62], [-3.43, -8.39, 33.81], [-2.08, -10.37, 33.28], [-5.79, -8.4, 33.23], [-7.01, -10.39, 32.57], [-4.19, -10.42, 31.86], [-1.53, -8.36, 31.64], [-6.11, -8.41, 30.88], [-0.0, -10.35, 30.12], [-3.74, -8.42, 30.34], [-2.23, -10.06, 29.39], [-5.07, -10.04, 29.13], [-0.62, -4.5, 46.93], [-3.52, -4.5, 46.64], [-1.99, -6.45, 46.07], [-5.74, -4.5, 45.69], [-6.95, -6.45, 45.12], [-4.15, -6.45, 44.46], [-1.55, -4.5, 44.09], [-5.96, -4.5, 43.29], [-0.07, -6.45, 42.73], [-3.64, -4.5, 42.64], [-2.37, -6.45, 42.0], [-5.2, -6.44, 41.26], [-0.56, -4.51, 40.94], [-3.4, -4.5, 40.18], [-2.09, -6.45, 39.59], [-5.7, -4.5, 39.45], [-7.01, -6.45, 38.86], [-4.18, -6.46, 38.1], [-1.59, -4.49, 37.78], [-5.98, -4.5, 37.02], [-0.07, -6.45, 36.43], [-3.68, -4.51, 36.29], [-2.37, -6.45, 35.7], [-5.2, -6.44, 34.94], [-0.56, -4.51, 34.62], [-3.38, -4.49, 33.88], [-2.1, -6.42, 33.28], [-5.63, -4.49, 33.09], [-7.02, -6.39, 32.58], [-4.2, -6.38, 31.83], [-1.61, -4.51, 31.21], [-5.95, -4.53, 30.58], [-0.02, -6.46, 30.19], [-3.74, -4.74, 29.44], [-2.23, -6.84, 29.31], [-5.07, -6.83, 29.1], [-0.62, -0.61, 46.93], [-3.52, -0.6, 46.64], [-1.99, -2.55, 46.07], [-5.74, -0.61, 45.69], [-6.95, -2.55, 45.12], [-4.15, -2.55, 44.46], [-1.55, -0.61, 44.09], [-5.96, -0.61, 43.29], [-0.07, -2.55, 42.73], [-3.64, -0.61, 42.64], [-2.37, -2.55, 42.0], [-5.2, -2.54, 41.26], [-0.56, -0.62, 40.94], [-3.4, -0.61, 40.18], [-2.09, -2.55, 39.59], [-5.7, -0.61, 39.45], [-7.01, -2.56, 38.86], [-4.18, -2.57, 38.1], [-1.59, -0.6, 37.78], [-5.98, -0.61, 37.02], [-0.07, -2.56, 36.43], [-3.68, -0.61, 36.29], [-2.37, -2.56, 35.7], [-5.2, -2.54, 34.94], [-0.56, -0.62, 34.62], [-3.38, -0.62, 33.89], [-2.14, -2.54, 33.24], [-5.65, -0.61, 33.12], [-7.03, -2.57, 32.58], [-4.27, -2.52, 31.79], [-1.59, -0.63, 31.34], [-5.98, -0.58, 30.68], [-7.19, -2.54, 30.23], [-3.72, -0.41, 29.66], [-2.1, -2.39, 28.95], [-5.14, -2.43, 28.81]], "largest_force_eV_per_A": 0.025}, "run_times": ["structure search with the learned potential PET-MAD and D3 (188 atoms): 466 s on 16 vCPUs (AMD EPYC).", "r²SCAN+rVV10 potentials and edges of a bulk crystal in our DFT code, 2 runs (5 to 12 atoms): 6 to 10 s each on 16 vCPUs (Intel Xeon).", "HSE06 band edges of a bulk crystal in our DFT code, 2 runs (5 to 12 atoms): 5 to 16 s each on 16 vCPUs (AMD EPYC, Intel Xeon).", "r²SCAN+rVV10 relaxation of a slab in our DFT code, 3 runs (80 to 188 atoms): 64 to 352 s each on 16 vCPUs (AMD EPYC, Intel Xeon).", "r²SCAN+rVV10 single point of a slab in our DFT code, 3 runs (80 to 188 atoms): 44 to 216 s each on 16 vCPUs (AMD EPYC, Intel Xeon)."]}